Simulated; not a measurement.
{"formula": "RbSbP2S6", "space_group": "P2_1", "property": "effective masses", "method": {"name": "r²SCAN+rVV10 without spin–orbit coupling or phonons, as the bare bands' conductivity masses, averaged over each edge's carriers at 300 K", "program": "The DFT code and BoltzTraP2 26.3.1", "known_error": "In our tests against HSE06 with spin–orbit coupling, r²SCAN's mean masses were 8% off for the electrons of 12 semiconductors and 13% off for the holes of nine, which were mostly too light."}, "notes": ["A carrier's mass is the harmonic mean over directions.", "The distance to the next band is the least at one k-point, among the states within 0.1 eV of the edge.", "Spin–orbit coupling on its heavy atoms can change the masses markedly.", "Coordinates of k are in the reciprocal axes of the conventional cell.", "The remaining notes are on the crystal's structure and ground state.", "The gap in r²SCAN+rVV10 is typically 20 to 30% too narrow, by our tests."], "structure": {"cell": {"a": 6.716, "b": 7.662, "c": 9.858, "beta": 92.02}, "sites": [["Rb", "2a", 0.205, 0, 0.004], ["Sb", "2a", 0.3102, 0.2796, 0.485], ["P", "2a", 0.1946, 0.7012, 0.3305], ["P", "2a", 0.288, 0.4775, 0.201], ["S", "2a", 0.0666, 0.2886, 0.7445], ["S", "2a", 0.0811, 0.2947, 0.2421], ["S", "2a", 0.1746, 0.587, 0.5207], ["S", "2a", 0.3094, 0.5536, 0.0118], ["S", "2a", 0.4127, 0.8881, 0.3274], ["S", "2a", 0.4545, 0.9001, 0.6947]], "relaxed_in": "r²SCAN+rVV10", "starting_structure": "a guess, made by putting other elements into another crystal's structure, and relaxing or resizing it with learned potentials"}, "values": {"electron_mass_mₑ": 2.5, "electron_masses_by_direction_mₑ": {"along b": 1.2, "at 18° from the normal to the bc plane": 3.5, "at 18° from c": 11}, "electron_density_of_states_mass_mₑ": 2.4, "effective_density_of_conduction_states_at_300_K_per_cm3": 9.6e+19, "conduction_bottom_at": "zone-boundary point k = (0.5, 0, 0)", "distance_to_the_next_conduction_band_eV": 0.24, "hole_mass_mₑ": 2.2, "hole_masses_by_direction_mₑ": {"at 16° from c": 1.5, "at 16° from the normal to the bc plane": 2.4, "along b": 3.7}, "hole_density_of_states_mass_mₑ": 2.1, "effective_density_of_valence_states_at_300_K_per_cm3": 7.5e+19, "valence_top_at": "zone-boundary point k = (0.5, 0, 0)", "distance_to_the_next_valence_band_eV": 0.04}, "ground_state": {"method": "r²SCAN+rVV10", "program": "dft", "energy_above_hull_meV_per_atom": 0, "magnetic_order": "none"}, "run_times": {"this_property": ["r²SCAN+rVV10 single point with band energies, 5 runs (20 atoms, 24 k-points): from 10 s (bands at 39 k-points) to 99 s (bands at 320 k-points) on 16 vCPUs, summing to 3.7 min.", "BoltzTraP2, band interpolation and Boltzmann transport (20 atoms, 9 bands, 494 irreducible k-points): 5 s on 4 vCPUs (AMD EPYC).", "Together these used 60 vCPU-minutes."]}}